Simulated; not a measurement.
{"formula": "NbZn3Al3", "space_group": "R-3m", "property": "plasma frequency and Fermi velocity", "method": {"name": "r²SCAN", "program": "The DFT code and BoltzTraP2 26.3.1", "known_error": "In our tests on 28 metals, its plasma frequencies missed the measured ones by 13% in the median and were mostly too high, most of all in the magnets Fe and FeSn, at 1.7 and 2.6 times the measured."}, "notes": ["BoltzTraP2 interpolated the bands from 189 irreducible k-points. The sums over the Fermi surface are at 300 K, without spin–orbit coupling. The plasma frequency is Drude's, unscreened. All electrons are taken to have one mean free path λ, which isn't calculated. Correlations that make electrons heavier are left out."], "values": {"plasma_frequency_eV": 5.33, "rms_fermi_velocity_1e5_m_per_s": 9.19, "resistivity_times_mean_free_path_1e-16_ohm_m2": 16.3, "lowest_plasma_frequency_eV": 4.58, "highest_plasma_frequency_eV": 5.67, "resistivity_times_mean_free_path_along_best_axis_1e-16_ohm_m2": 14.6, "resistivity_times_mean_free_path_along_worst_axis_1e-16_ohm_m2": 21.1}, "structure": {"cell": {"a": 5.465, "c": 13.712}, "sites": [["Nb", "3a", 0, 0, 0], ["Zn", "9d", 0.5, 0, 0.5], ["Al", "9e", 0.5, 0, 0]], "relaxed_in": "r²SCAN", "starting_structure": "a guess, made by putting other elements into another crystal's structure, and relaxing or resizing it with learned potentials"}, "ground_state": {"method": "r²SCAN", "program": "dft", "energy_above_hull_meV_per_atom": 74, "magnetic_order": "none"}, "notes_on_the_results": {"notes": ["The plasma frequency is 5.67 eV in the ab plane and 4.58 along c, with a root mean square of 5.33. On their own k-mesh, these sums have 0.22 states per eV and atom at the Fermi level.", "The resistivity times λ is 14.6 × 10⁻¹⁶ Ω m² in the ab plane and 21.1 along c, with a harmonic mean of 16.3."]}, "run_times": {"this_property": ["r²SCAN single point with band energies, 2 runs (7 atoms, 7×7×7 k-mesh): 11 s (bands at 85 k-points) and 12 s (bands at 189 k-points) on 4 vCPUs (Intel Xeon).", "r²SCAN single point with band energies (7 atoms, 7×7×7 k-mesh, bands at 320 k-points): 5 s on 16 vCPUs (AMD EPYC).", "BoltzTraP2, band interpolation and Boltzmann transport, 2 runs (7 atoms, 4 bands): 12 s (85 irreducible k-points) and 12 s (189 irreducible k-points) on 4 vCPUs (AMD EPYC).", "Together these used 4.5 vCPU-minutes."]}}